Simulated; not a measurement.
{"formula": "CmCO", "space_group": "C2/m", "property": "magnetic ground state among collinear orders", "method": {"name": "r²SCAN", "program": "dft", "known_error": "On compounds of Ce, Yb and the actinides in our tests, it told rightly whether a magnet has a net moment or is an antiferromagnet in 29 of 41, and gave moments to 30 of 43 that have no magnetic order."}, "notes": ["The moments are spins alone, and a site's is that within a sphere whose radius is about 0.4 of its atom's shortest bond.", "The values with spin–orbit coupling rest on a further run, with no atom moved and the spins started along c. All the others leave it out.", "Nearly all the compounds of Cm from which the hull is built are copies of like elements' compounds, so a missing competing phase is likelier than usual.", "The fillings of the 5f orbitals in these states weren't compared, so some of the difference between them may not be a coupling of the spins.", "The gap in r²SCAN is typically 20 to 30% too narrow, by our tests.", "With spin–orbit coupling a gap in r²SCAN is usually too narrow, so it needn't be nearer the real one than the gap without."], "caution": "Some of these results are doubtful; see the notes after them.", "structure": {"cell": {"a": 6.885, "b": 3.825, "c": 7.065, "beta": 96.57}, "sites": [["Cm", "4i", 0.1873, 0, 0.2114], ["C", "4i", 0.4493, 0, 0.568], ["O", "4i", 0.1482, 0, 0.8777]], "relaxed_in": "r²SCAN", "starting_structure": "a guess, made by putting other elements into another crystal's structure, with its cell estimated from like compounds, by learned potentials and a fit to DFT's volumes"}, "values": {"magnetic_order": "antiferromagnetic", "kind_of_order_is_decided_in_this_method": true, "net_moment_μB_per_formula_unit": 0.0, "site_moments_μB": {"Cm": [6.34, -6.34]}, "with_spin_orbit": {"sizes_of_spin_moments_μB": {"Cm": 6.15}}, "without_it_on_the_same_k_points": {"sizes_of_spin_moments_μB": {"Cm": 6.34}}, "list_of_orders": [{"order": "the ground state's order (spins opposed in none of the Cm–Cm pairs at 3.72 Å, all at 3.74 Å, all at 4.52 Å and none at 5.08 Å)", "energy_meV_per_magnetic_atom": -31}, {"order": "spins opposed in all of the Cm–Cm pairs at 3.72 Å, half at 3.74 Å, half at 4.52 Å and none at 5.08 Å", "energy_meV_per_magnetic_atom": -30}, {"order": "spins opposed in none of the Cm–Cm pairs at 3.72 Å, all at 3.74 Å, none at 4.52 Å and all at 5.08 Å", "energy_meV_per_magnetic_atom": -29}, {"order": "spins opposed in all of the Cm–Cm pairs at 3.72 Å, half at 3.74 Å, half at 4.52 Å and all at 5.08 Å", "energy_meV_per_magnetic_atom": -28}, {"order": "parallel spins", "energy_meV_per_magnetic_atom": 0}]}, "ground_state": {"method": "r²SCAN", "program": "dft", "energy_above_hull_meV_per_atom": 45}, "notes_on_the_results": {"notes": ["By their coarse meshes of k-points, the list's energies can be several meV off.", "Spins are opposed in 2/3 of the Cm–Cm pairs at 3.73 Å and in none at 3.83 Å. The spins form alternating (1 0 −1) layers, 2.6 Å apart.", "This is the lowest state found from 12 collinear starts. The list's distances and energies, per Cm, are from rougher runs with fewer k-points, on the structure relaxed from parallel spins. With the two compared states relaxed and with the full k-points, this state lies 32 meV per Cm below parallel spins. The list leaves out further states, from −27 up."]}}